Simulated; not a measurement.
{"property": "wetting of a surface by a metal: the energies of its first pseudomorphic layers", "metal": "W", "substrate": "Ag(100)", "series": ["Whole layers on Ag(100), by the metal", "Whole layers of W, by the substrate"], "slab": "The slab was cut from the bulk crystal, and its lowest 2 atoms are held. Its cell has 9 atoms.", "method": "Plane-wave PAW DFT, with a dipole correction, a 17×17 k-mesh and 0.15 eV of Gaussian smearing, from which the energies are extrapolated to none. r²SCAN+rVV10 (cutoff 450 eV) chose the structures. PBEsol (420 eV), rev-vdW-DF2 (420 eV) and RPBE (420 eV) relaxed those again wherever they give a value, with no wider search. Each of these has its own lattice constant. In the DFT code each final energy had a search for lower electronic states with collinear spins, which doesn't try every magnetic order. There is no spin–orbit, zero-point or thermal term, and no vibrations were calculated. The free atom is in each method's lowest state, which needn't be the real atom's.", "search": "Each layer has one atom in the face's smallest cell. It was relaxed from each deep hollow of the best stack so far. Each method then relaxed the best again from a shifted start with no symmetry, while the other places may be saddles. The buried layer began as the first, with its atom and the substrate's top one swapped. The face's smallest cell allows nothing with a longer period, such as a slightly denser or looser layer, a dislocation, a ripple, or an alloy or antiferromagnetic order within a layer, any of which could lie lower. The clean face is unreconstructed too, which favours wetting where the real one reconstructs.", "definitions": "A layer's energy is the best stack's with it less the best without it, for each atom, over the unstrained bulk metal. If the first is negative, a whole layer is lower than large islands on this bare surface, so the metal wets it in equilibrium. If it's positive, this pseudomorphic layer alone doesn't wet.", "known_errors": "This method missed our own mark against measurements. In r²SCAN+rVV10 the first layer's sign gave the observed growth in 29 of 35 pairs, and wrongly said 'wets' in 1 and 'does not wet' in 5, while guessing that metals alone are wetted gets 29. Most of the latter misses are cobalt's. Real growth needn't be in equilibrium, and no nitride or carbide was among those pairs. On twelve of their own faces, metals' layers, which should be zero, were within 0.04 eV of it (about 1% of their cohesive energies). The smallest cell can hold a layer that isn't stable. Growing a stack layer by layer can miss a lower one. ", "doubts": ["Some of these results are doubtful; see the notes after them."], "layers'_energies_over_the_bulk_metal_eV": {"layer 1": {"r²SCAN+rVV10": 2.85, "PBEsol": 2.6, "rev-vdW-DF2": 2.66, "RPBE": 2.94}, "layer 2": {"r²SCAN+rVV10": 0.13, "PBEsol": 0.13, "rev-vdW-DF2": 0.02, "RPBE": -0.2}, "layer 3": {"r²SCAN+rVV10": 0.71, "PBEsol": 0.59, "rev-vdW-DF2": 0.65, "RPBE": 0.68}}, "agreement_on_the_sign": {"layer 1": "all 4 methods agree", "layer 2": "the methods disagree", "layer 3": "all 4 methods agree"}, "first_layer's_change_of_the_surface_energy_J_per_m2": {"r²SCAN+rVV10": 5.49, "PBEsol": 5.08, "rev-vdW-DF2": 5.06, "RPBE": 5.31}, "first_layer's_binding_against_free_atoms_eV": {"r²SCAN+rVV10": 5.5, "PBEsol": 6.54, "rev-vdW-DF2": 6.07, "RPBE": 4.72}, "first_layer_buried_under_the_substrate's_top_layer_over_lying_on_it_eV": {"r²SCAN+rVV10": -0.85, "PBEsol": -0.89, "rev-vdW-DF2": -0.87, "RPBE": -0.97}, "free_atom's_unpaired_electrons": {"r²SCAN+rVV10": 6.0, "PBEsol": 6.0, "rev-vdW-DF2": 6.0, "RPBE": 6.0}, "bulk_metal_cohesive_energy_eV": {"r²SCAN+rVV10": 8.35, "PBEsol": 9.14, "rev-vdW-DF2": 8.73, "RPBE": 7.65}, "in_r²SCAN+rVV10": {"surface_cell_ang": [[2.883, 0.0], [0.0, 2.883]], "bulk_metal": "bcc, with a = 3.162 Å", "principal_strains_of_the_layers_percent": {"against its own bcc (100)": [-8.8, -8.8], "against fcc (100) at the same volume per atom": [2.4, 2.4]}, "clean_slab": {"work_function_eV": 4.29}, "with 1 layer": {"neighbours_beneath_from_the_first_layer_up": ["4 Ag at 2.85 Å, and straight above Ag at a depth of 4.04 Å"], "bader_charges_from_the_first_layer_up_e": [0.2], "Hirshfeld_moments_from_the_first_layer_up_muB": [0.0], "top_layer's_d_band_centre_within_-10_to_8_eV_of_the_Fermi_level_eV": 0.06, "work_function_eV": 5.42, "atoms_ang": ["Ag 0.000 0.000 2.000", "Ag 1.441 1.441 4.038", "Ag 0.000 0.000 6.084", "Ag 1.441 1.441 8.129", "Ag 0.000 0.000 10.167", "Ag 1.441 1.441 12.210", "Ag 0.000 0.000 14.250", "Ag 1.441 1.441 16.290", "Ag 0.000 0.000 18.335", "W 1.441 1.441 20.332"]}, "with 2 layers": {"neighbours_beneath_from_the_first_layer_up": ["2 Ag at 2.92 Å and 2 Ag at 2.99 Å, and straight above Ag at a depth of 4.19 Å", "2 W at 2.44 Å"], "bader_charges_from_the_first_layer_up_e": [0.27, -0.04], "Hirshfeld_moments_from_the_first_layer_up_muB": [0.0, 0.0], "top_layer's_d_band_centre_within_-10_to_8_eV_of_the_Fermi_level_eV": -0.02, "work_function_eV": 4.71, "atoms_ang": ["Ag 0.000 0.000 2.000", "Ag 1.441 1.441 4.038", "Ag -0.002 0.001 6.088", "Ag 1.439 1.443 8.135", "Ag -0.004 0.003 10.179", "Ag 1.436 1.445 12.222", "Ag -0.006 0.005 14.265", "Ag 1.434 1.447 16.308", "Ag -0.006 0.007 18.356", "W 1.362 1.449 20.495", "W 3.316 2.890 22.234"]}, "with 3 layers": {"neighbours_beneath_from_the_first_layer_up": ["1 Ag at 2.89 Å, 2 Ag at 2.90 Å and 1 Ag at 2.92 Å, and straight above Ag at a depth of 4.12 Å", "1 W at 2.63 Å and 2 W at 2.89 Å", "1 W at 2.50 Å and 2 W at 2.82 Å"], "bader_charges_from_the_first_layer_up_e": [0.17, 0.18, -0.11], "Hirshfeld_moments_from_the_first_layer_up_muB": [0.0, 0.0, 0.0], "top_layer's_d_band_centre_within_-10_to_8_eV_of_the_Fermi_level_eV": 0.01, "work_function_eV": 4.71, "atoms_ang": ["Ag 0.000 0.000 2.000", "Ag 1.441 1.441 4.038", "Ag 0.000 0.000 6.088", "Ag 1.441 1.441 8.135", "Ag 0.000 0.000 10.181", "Ag 1.441 1.441 12.225", "Ag 0.000 0.000 14.267", "Ag 1.442 1.442 16.308", "Ag 0.005 0.005 18.359", "W 1.432 1.432 20.428", "W 3.124 3.124 22.448", "W 4.858 4.858 24.352"]}, "with the buried layer": {"top_atoms_ang": ["Ag 0.000 0.000 14.270", "Ag 1.441 1.441 16.316", "W 0.000 0.000 18.365", "Ag 1.441 1.441 20.326"]}}, "notes_on_the_results": {"doubts": ["With the stack of 3, a layer moved from r²SCAN+rVV10's structure by 0.3 Å in rev-vdW-DF2 and 0.6 Å in RPBE, so that energy is of another structure, which also affects any that is counted from it."]}, "run_times": ["r²SCAN+rVV10 relaxation of a bulk metal in the DFT code, 2 runs (1 atoms): 8 to 9 s each on 8 vCPUs (AMD EPYC).", "r²SCAN+rVV10 relaxation of a clean slab (9 atoms): 79 s on 16 vCPUs (AMD EPYC).", "r²SCAN+rVV10 relaxation of whole layers, with the search for lower states, in the DFT code, 11 runs (10 to 12 atoms): 139 to 406 s each on 8 vCPUs (AMD EPYC).", "r²SCAN+rVV10 relaxation of whole layers from a shifted start, with no symmetry, in the DFT code, 8 runs (10 to 12 atoms): 55 to 263 s each on 8 vCPUs (AMD EPYC).", "PBEsol relaxation of a bulk metal in the DFT code, 2 runs (1 atoms): 8 s each on 8 vCPUs (AMD EPYC).", "PBEsol relaxation of a clean slab (9 atoms): 8 s on 16 vCPUs (AMD EPYC).", "PBEsol relaxation of whole layers, with the search for lower states, in the DFT code, 5 runs (10 to 12 atoms): 51 to 157 s each on 8 vCPUs (AMD EPYC).", "PBEsol relaxation of whole layers from a shifted start, with no symmetry, in the DFT code, 5 runs (10 to 12 atoms): 45 to 101 s each on 8 vCPUs (AMD EPYC).", "rev-vdW-DF2 relaxation of a bulk metal in the DFT code, 2 runs (1 atoms): 6 to 12 s each on 8 vCPUs (AMD EPYC).", "rev-vdW-DF2 relaxation of a clean slab (9 atoms): 9 s on 16 vCPUs (AMD EPYC).", "rev-vdW-DF2 relaxation of whole layers, with the search for lower states, in the DFT code, 5 runs (10 to 12 atoms): 66 to 277 s each on 8 vCPUs (AMD EPYC).", "rev-vdW-DF2 relaxation of whole layers from a shifted start, with no symmetry, in the DFT code, 5 runs (10 to 12 atoms): 40 to 125 s each on 8 vCPUs (AMD EPYC).", "RPBE relaxation of a bulk metal in the DFT code, 2 runs (1 atoms): 7 to 8 s each on 8 vCPUs (AMD EPYC).", "RPBE relaxation of a clean slab (9 atoms): 9 s on 16 vCPUs (AMD EPYC).", "RPBE relaxation of whole layers, with the search for lower states, in the DFT code, 5 runs (10 to 12 atoms): 78 to 187 s each on 8 vCPUs (AMD EPYC).", "RPBE relaxation of whole layers from a shifted start, with no symmetry, in the DFT code, 5 runs (10 to 12 atoms): 61 to 129 s each on 8 vCPUs (AMD EPYC).", "r²SCAN+rVV10 single point of a clean slab, with the search for lower states, in the DFT code (9 atoms): 64 s on 16 vCPUs (AMD EPYC).", "r²SCAN+rVV10 states of a free atom in the DFT code (1 atoms): 31 s on 8 vCPUs (AMD EPYC).", "PBEsol single point of a clean slab, with the search for lower states, in the DFT code (9 atoms): 35 s on 16 vCPUs (AMD EPYC).", "PBEsol states of a free atom in the DFT code (1 atoms): 13 s on 8 vCPUs (AMD EPYC).", "rev-vdW-DF2 single point of a clean slab, with the search for lower states, in the DFT code (9 atoms): 39 s on 16 vCPUs (AMD EPYC).", "rev-vdW-DF2 states of a free atom in the DFT code (1 atoms): 30 s on 8 vCPUs (AMD EPYC).", "RPBE single point of a clean slab, with the search for lower states, in the DFT code (9 atoms): 39 s on 16 vCPUs (AMD EPYC).", "RPBE states of a free atom in the DFT code (1 atoms): 13 s on 8 vCPUs (AMD EPYC)."]}